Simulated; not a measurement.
{"series": "On the (100) face of a rock-salt oxide, a metal atom takes 2 Cl and then 2 NMe₃", "what_changes": "the compound", "about": "These values are gathered from the members' own records, and the series may have further members that aren't given here. A pair of members is compared in the methods that have both. The methods disagree on it if two put it in opposite orders, each by more than any stated margin, and it's otherwise too close to tell if one is within that margin. Signs are counted likewise. A percentage is null where the mean size is within the margin. Agreement between methods doesn't show that they're right.", "quantities": [{"quantity": "the energy to take up the last ligand, in eV", "methods_and_checks": ["A model of a step in thermal atomic layer etching. Materials and reagents are varied systematically, so this pair needn't be a known or workable etch. Each value is the energy of its equation's right side less the left, so a large positive one is a very unfavourable step. What isn't in square brackets is a gas. Each gas is the one written molecule, though some would condense or form dimers, as those of Al and Ga do strongly. Plane-wave PAW DFT, with no zero-point terms. Learned potentials proposed the structures, r²SCAN+rVV10 converged them, and any other method is a single point on those. RPBE has no dispersion term, so can put a state that dispersion binds, as it does a large adsorbed molecule, far too high. This sort of step hasn't been checked against measurements on surfaces. With two or more ligands on the atom, one search alone can miss a far lower form. "], "members": [{"member": "MgO", "note": "[Mg with 2 Cl and 1 NMe₃, 2 H] + NMe₃ → [Mg with 2 Cl and 2 NMe₃, 2 H]. With 2 Cl and 2 NMe₃, the Mg atom has moved 3.2 Å from its site, and is already partly removed. NMe₃ is trimethylamine. By a learned potential, the surface with 2 Cl and 2 NMe₃ on its Mg atom and 2 H on its O atoms is metastable by about 0.9 eV.", "r²SCAN+rVV10": -0.35, "HSE06-D3(BJ)": -0.29, "rev-vdW-DF2": -0.29, "RPBE": 0.36, "ωB97M-V": -0.47}, {"member": "NiO", "note": "[Ni with 2 Cl and 1 NMe₃, 2 H] + NMe₃ → [Ni with 2 Cl and 2 NMe₃, 2 H]. With 2 Cl and 2 NMe₃, a form with a ligand on a neighbouring atom may lie lower. With 2 Cl and 2 NMe₃, the Ni atom has moved 3.2 Å from its site, and is already partly removed. NMe₃ is trimethylamine. HSE06-D3(BJ) is less sure here.", "r²SCAN+rVV10": -0.37, "HSE06-D3(BJ)": -0.3, "rev-vdW-DF2": -0.29, "RPBE": 0.4}], "agreement": {"margin": 0.03, "all methods but RPBE": {"on_each_member's_sign": {"agree": 2, "disagree": 0}, "on_each_pair's_order": {"agree": 0, "disagree": 0, "too_close_to_tell": 1}}, "all methods": {"on_each_member's_sign": {"agree": 0, "disagree": 2}, "on_each_pair's_order": {"agree": 0, "disagree": 0, "too_close_to_tell": 1}}, "HSE06-D3(BJ) against r²SCAN+rVV10": {"on_each_member's_sign": {"agree": 2, "disagree": 0}, "on_each_pair's_order": {"agree": 0, "disagree": 0, "too_close_to_tell": 1}, "mean_difference": 0.065, "mean_absolute_difference_as_percent_of_the_mean_size": 18.1, "mean_absolute_difference_in_changes_between_members_as_percent_of_their_mean_size": null}, "rev-vdW-DF2 against r²SCAN+rVV10": {"on_each_member's_sign": {"agree": 2, "disagree": 0}, "on_each_pair's_order": {"agree": 0, "disagree": 0, "too_close_to_tell": 1}, "mean_difference": 0.07, "mean_absolute_difference_as_percent_of_the_mean_size": 19.4, "mean_absolute_difference_in_changes_between_members_as_percent_of_their_mean_size": null}, "RPBE against r²SCAN+rVV10": {"on_each_member's_sign": {"agree": 0, "disagree": 2}, "on_each_pair's_order": {"agree": 0, "disagree": 0, "too_close_to_tell": 1}, "mean_difference": 0.74, "mean_absolute_difference_as_percent_of_the_mean_size": 205.6, "mean_absolute_difference_in_changes_between_members_as_percent_of_their_mean_size": null}}}, {"quantity": "the energy for the atom to leave with its ligands, in eV", "methods_and_checks": ["A model of a step in thermal atomic layer etching. Materials and reagents are varied systematically, so this pair needn't be a known or workable etch. Each value is the energy of its equation's right side less the left, so a large positive one is a very unfavourable step. What isn't in square brackets is a gas. Each gas is the one written molecule, though some would condense or form dimers, as those of Al and Ga do strongly. Plane-wave PAW DFT, with no zero-point terms. Learned potentials proposed the structures, r²SCAN+rVV10 converged them, and any other method is a single point on those. RPBE has no dispersion term, so can put a state that dispersion binds, as it does a large adsorbed molecule, far too high. This sort of step hasn't been checked against measurements on surfaces. With two or more ligands on the atom, one search alone can miss a far lower form. "], "members": [{"member": "MgO", "note": "[Mg with 2 Cl and 2 NMe₃, 2 H] → [vacancy, 2 H] + MgCl₂(NMe₃)₂. With 2 Cl and 2 NMe₃, the Mg atom has moved 3.2 Å from its site, and is already partly removed. By a learned potential, the surface with 2 Cl and 2 NMe₃ on its Mg atom and 2 H on its O atoms is metastable by about 0.9 eV.", "r²SCAN+rVV10": 1.9, "HSE06-D3(BJ)": 2.36, "rev-vdW-DF2": 1.57, "RPBE": 0.01, "ωB97M-V": 1.98}, {"member": "NiO", "note": "[Ni with 2 Cl and 2 NMe₃, 2 H] → [vacancy, 2 H] + NiCl₂(NMe₃)₂. With 2 Cl and 2 NMe₃, a form with a ligand on a neighbouring atom may lie lower. With 2 Cl and 2 NMe₃, the Ni atom has moved 3.2 Å from its site, and is already partly removed. HSE06-D3(BJ) is less sure here.", "r²SCAN+rVV10": 2.07, "HSE06-D3(BJ)": 2.07, "rev-vdW-DF2": 1.73, "RPBE": -0.27}], "agreement": {"margin": 0.03, "all methods but RPBE": {"on_each_member's_sign": {"agree": 2, "disagree": 0}, "on_each_pair's_order": {"agree": 0, "disagree": 1}}, "all methods": {"on_each_member's_sign": {"agree": 0, "disagree": 1, "too_close_to_tell": 1}, "on_each_pair's_order": {"agree": 0, "disagree": 1}}, "HSE06-D3(BJ) against r²SCAN+rVV10": {"on_each_member's_sign": {"agree": 2, "disagree": 0}, "on_each_pair's_order": {"agree": 0, "disagree": 1}, "mean_difference": 0.23, "mean_absolute_difference_as_percent_of_the_mean_size": 11.6, "mean_absolute_difference_in_changes_between_members_as_percent_of_their_mean_size": 270.6}, "rev-vdW-DF2 against r²SCAN+rVV10": {"on_each_member's_sign": {"agree": 2, "disagree": 0}, "on_each_pair's_order": {"agree": 1, "disagree": 0}, "mean_difference": -0.335, "mean_absolute_difference_as_percent_of_the_mean_size": 16.9, "mean_absolute_difference_in_changes_between_members_as_percent_of_their_mean_size": 5.9}, "RPBE against r²SCAN+rVV10": {"on_each_member's_sign": {"agree": 0, "disagree": 1, "too_close_to_tell": 1}, "on_each_pair's_order": {"agree": 0, "disagree": 1}, "mean_difference": -2.11, "mean_absolute_difference_as_percent_of_the_mean_size": 106.5, "mean_absolute_difference_in_changes_between_members_as_percent_of_their_mean_size": 264.7}}}, {"quantity": "the energy of the whole removal from this site, in eV", "methods_and_checks": ["A model of a step in thermal atomic layer etching. Materials and reagents are varied systematically, so this pair needn't be a known or workable etch. Each value is the energy of its equation's right side less the left, so a large positive one is a very unfavourable step. What isn't in square brackets is a gas. Each gas is the one written molecule, though some would condense or form dimers, as those of Al and Ga do strongly. Plane-wave PAW DFT, with no zero-point terms. Learned potentials proposed the structures, r²SCAN+rVV10 converged them, and any other method is a single point on those. RPBE has no dispersion term, so can put a state that dispersion binds, as it does a large adsorbed molecule, far too high. This sort of step hasn't been checked against measurements on surfaces. With two or more ligands on the atom, one search alone can miss a far lower form. "], "members": [{"member": "MgO", "note": "[surface] + 2 HCl + 2 NMe₃ → [vacancy, 2 H] + MgCl₂(NMe₃)₂.", "r²SCAN+rVV10": -1.62, "HSE06-D3(BJ)": -1.34, "rev-vdW-DF2": -1.38, "RPBE": -0.84, "ωB97M-V": -1.59}, {"member": "NiO", "note": "[surface] + 2 HCl + 2 NMe₃ → [vacancy, 2 H] + NiCl₂(NMe₃)₂. HSE06-D3(BJ) is less sure here.", "r²SCAN+rVV10": -2.03, "HSE06-D3(BJ)": -1.84, "rev-vdW-DF2": -1.97, "RPBE": -1.23, "ωB97M-V": -1.87}], "agreement": {"margin": 0.03, "all methods but RPBE": {"on_each_member's_sign": {"agree": 2, "disagree": 0}, "on_each_pair's_order": {"agree": 1, "disagree": 0}}, "all methods": {"on_each_member's_sign": {"agree": 2, "disagree": 0}, "on_each_pair's_order": {"agree": 1, "disagree": 0}}, "HSE06-D3(BJ) against r²SCAN+rVV10": {"on_each_member's_sign": {"agree": 2, "disagree": 0}, "on_each_pair's_order": {"agree": 1, "disagree": 0}, "mean_difference": 0.235, "mean_absolute_difference_as_percent_of_the_mean_size": 12.9, "mean_absolute_difference_in_changes_between_members_as_percent_of_their_mean_size": 22.0}, "rev-vdW-DF2 against r²SCAN+rVV10": {"on_each_member's_sign": {"agree": 2, "disagree": 0}, "on_each_pair's_order": {"agree": 1, "disagree": 0}, "mean_difference": 0.15, "mean_absolute_difference_as_percent_of_the_mean_size": 8.2, "mean_absolute_difference_in_changes_between_members_as_percent_of_their_mean_size": 43.9}, "ωB97M-V against r²SCAN+rVV10": {"on_each_member's_sign": {"agree": 2, "disagree": 0}, "on_each_pair's_order": {"agree": 1, "disagree": 0}, "mean_difference": 0.095, "mean_absolute_difference_as_percent_of_the_mean_size": 5.2, "mean_absolute_difference_in_changes_between_members_as_percent_of_their_mean_size": 31.7}, "RPBE against r²SCAN+rVV10": {"on_each_member's_sign": {"agree": 2, "disagree": 0}, "on_each_pair's_order": {"agree": 1, "disagree": 0}, "mean_difference": 0.79, "mean_absolute_difference_as_percent_of_the_mean_size": 43.3, "mean_absolute_difference_in_changes_between_members_as_percent_of_their_mean_size": 4.9}}}, {"quantity": "the energy of the whole removal from the bulk crystal, in eV", "methods_and_checks": ["A model of a step in thermal atomic layer etching. Materials and reagents are varied systematically, so this pair needn't be a known or workable etch. Each value is the energy of its equation's right side less the left, so a large positive one is a very unfavourable step. What isn't in square brackets is a gas. Each gas is the one written molecule, though some would condense or form dimers, as those of Al and Ga do strongly. Plane-wave PAW DFT, with no zero-point terms. Learned potentials proposed the structures, r²SCAN+rVV10 converged them, and any other method is a single point on those. RPBE has no dispersion term, so can put a state that dispersion binds, as it does a large adsorbed molecule, far too high. This sort of step hasn't been checked against measurements on surfaces. With two or more ligands on the atom, one search alone can miss a far lower form. "], "members": [{"member": "MgO", "note": "[Mg's share of the crystal] + 2 HCl + 2 NMe₃ → MgCl₂(NMe₃)₂ + H₂O.", "r²SCAN+rVV10": -1.17, "HSE06-D3(BJ)": -0.98, "rev-vdW-DF2": -1.12, "RPBE": -1.05, "ωB97M-V": -1.2}, {"member": "NiO", "note": "[Ni's share of the crystal] + 2 HCl + 2 NMe₃ → NiCl₂(NMe₃)₂ + H₂O.", "r²SCAN+rVV10": -1.61, "HSE06-D3(BJ)": -1.63, "rev-vdW-DF2": -1.64, "RPBE": -1.53, "ωB97M-V": -1.62}], "agreement": {"margin": 0.03, "all methods but RPBE": {"on_each_member's_sign": {"agree": 2, "disagree": 0}, "on_each_pair's_order": {"agree": 1, "disagree": 0}}, "all methods": {"on_each_member's_sign": {"agree": 2, "disagree": 0}, "on_each_pair's_order": {"agree": 1, "disagree": 0}}, "HSE06-D3(BJ) against r²SCAN+rVV10": {"on_each_member's_sign": {"agree": 2, "disagree": 0}, "on_each_pair's_order": {"agree": 1, "disagree": 0}, "mean_difference": 0.085, "mean_absolute_difference_as_percent_of_the_mean_size": 7.6, "mean_absolute_difference_in_changes_between_members_as_percent_of_their_mean_size": 47.7}, "rev-vdW-DF2 against r²SCAN+rVV10": {"on_each_member's_sign": {"agree": 2, "disagree": 0}, "on_each_pair's_order": {"agree": 1, "disagree": 0}, "mean_difference": 0.01, "mean_absolute_difference_as_percent_of_the_mean_size": 2.9, "mean_absolute_difference_in_changes_between_members_as_percent_of_their_mean_size": 18.2}, "ωB97M-V against r²SCAN+rVV10": {"on_each_member's_sign": {"agree": 2, "disagree": 0}, "on_each_pair's_order": {"agree": 1, "disagree": 0}, "mean_difference": -0.02, "mean_absolute_difference_as_percent_of_the_mean_size": 1.4, "mean_absolute_difference_in_changes_between_members_as_percent_of_their_mean_size": 4.5}, "RPBE against r²SCAN+rVV10": {"on_each_member's_sign": {"agree": 2, "disagree": 0}, "on_each_pair's_order": {"agree": 1, "disagree": 0}, "mean_difference": 0.1, "mean_absolute_difference_as_percent_of_the_mean_size": 7.2, "mean_absolute_difference_in_changes_between_members_as_percent_of_their_mean_size": 9.1}}}]}